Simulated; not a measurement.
{"property": "nucleation of a metal on a surface: a small cluster, flat against heaped", "metal": "Mn", "atoms": 2, "substrate": "bare RuO₂(110)", "series": ["Mn clusters on bare RuO₂(110), by the number of atoms", "Clusters of 2 atoms on bare RuO₂(110), by the metal", "Clusters of 2 Mn atoms, by the substrate"], "slab": "The slab was cut from the bulk crystal, with 3 trilayers. The lowest is held at the bulk's places. Its cell has 108 atoms. This slab's lowest state is magnetic in r²SCAN+rVV10, and more weakly so in RPBE, which wasn't checked against a measurement.", "method": "Plane-wave PAW DFT, with a dipole correction, a 3×3 k-mesh and 0.15 eV of Gaussian smearing, from which the energies are extrapolated to none. PBEsol (cutoff 510 eV) chose the structures. r²SCAN+rVV10 (570 eV) and RPBE (510 eV) relaxed those again wherever they give a value, with no wider search. All are on r²SCAN+rVV10's lattice. In the DFT code each final energy had a search for lower electronic states with collinear spins, which doesn't try every magnetic order. There is no spin–orbit, zero-point or thermal term, and no vibrations were calculated. The free atom is in each method's lowest state, which needn't be the real atom's.", "search": "The learned potentials PET-MAD-S v1.6.0 and PET-OMat-S v1.0.0 (with D3) and a third one relaxed 350 random, grown and altered starts, and any that split or came within 4.3 Å of its periodic image was dropped. PBEsol at 450 eV on a 2×2 k-mesh shifted off Γ began to relax 10 of their low structures, and went on with 4, of which 2 had the full settings. A potential also chose some of the relaxations' steps, but every structure here ends on DFT's own forces (at most 0.06 eV/Å, or 0.08 in the other relaxed methods).", "definitions": "A cluster is heaped if an atom sits on top of others, or stands over 1.2 Å above one and clearly further from the slab, so an upright one counts. Any other is called flat, and can be tilted, puckered or even three-dimensional. Either may be a saddle. One under which a bond of the slab has parted counts apart, as reacted. Reactions, alloying and defects weren't searched for. But for their difference, the energies are of the lower of flat and heaped, and a positive binding is a gain.", "known_errors": "This method missed our own marks against measurements. In r²SCAN+rVV10, dimers' binding on metals had a median error of 47% (0.09 eV; always guessing the measured median gives 34%), too strong in 6 of 14, with the right sign in 10 of 11 changes over 0.1 eV. Lone atoms' binding, nearly all on metals, had a median error of 26% (0.53 eV; always guessing the measured median gives 15%), too strong in 21 of 26, with the right sign in 48 of 62 changes over 0.1 eV. Whether the flat cluster of six is the lower gave the observed wetting in 50 of 59 pairs, and wrongly said 'wets' in 9 and 'does not wet' in 0, while guessing that metals alone are wetted gets 50. No nitride, silica or passivated face was among these. A search of twice the effort from another seed, on 25 random pairs of this sort, ended over 0.1 eV lower for 8 of 129 structures and as much higher for 1 (by at most 1.2 eV, or 11% of that one's binding against free atoms). It found 6 forms that the first hadn't, and missed 3. With a denser mesh (and a metal one layer thicker) or a wider sheet, the binding per atom of 12 clusters of four against free atoms moved by at most 0.09 eV (2%). Heaped less flat moved by at most 0.11 eV (10% of its mean size), but for one case whose new search missed the lowest heap, by 2.0 eV.", "doubts": ["Some of these results are doubtful; see the notes after them."], "energies_eV": {"binding per atom, against lone adatoms": {"PBEsol": 0.11, "RPBE": -0.17}, "binding of the last atom, against a lone adatom": {"PBEsol": 0.22, "RPBE": -0.34}, "binding per atom, against free atoms": {"PBEsol": 4.08, "RPBE": 2.98}}, "agreement_on_the_sign": {"binding per atom, against lone adatoms": "the methods disagree"}, "changes_of_form": ["In r²SCAN+rVV10 the flat cluster fell apart."], "forms_not_found": {"heaped": "The potentials' search gave no heaped structure, so DFT tried none."}, "structures_in_PBEsol": {"surface_cell_ang": [[11.25, 0.0], [-4.16, 10.45]], "flat": {"shape": "a line", "raised_atoms": 0, "distances_between_neighbours_ang": [3.01], "each_atom's_nearest_in_the_slab_ang": ["O 1.85, O 2.05, O 2.05", "O 1.86, O 2.05, O 2.05"], "heights_over_the_clean_slab's_highest_atom_but_H_ang": [0.46, 0.47], "largest_move_of_a_slab_atom_but_H_ang": 0.3, "bader_charge_e": 2.05, "atoms'_Hirshfeld_moments_muB": [3.6, -3.6], "moment_of_the_cell_muB": 3.3, "work_function_eV": 4.76, "binding_within_the_cluster_lifted_off_and_frozen_eV": 0.74, "binding_of_that_frozen_cluster_to_the_slab_eV": 7.41, "distance_to_its_periodic_image_ang": 9.6, "atoms_from_its_middle_ang": ["Mn -0.85 -1.25 0.00", "Mn 0.85 1.25 0.00"], "nearest_slab_atoms_ang": ["O -0.69 -1.02 -1.83", "O 0.69 1.02 -1.83", "O -2.84 -1.57 -0.35", "O -0.41 -3.22 -0.35", "O 0.41 3.22 -0.35", "O 2.84 1.57 -0.35", "Ru -1.82 -2.69 -1.68", "Ru 1.82 2.68 -1.68", "Ru -1.33 0.90 -1.72", "Ru 1.33 -0.90 -1.72"]}}, "lone_adatom": {"binding_against_the_free_atom_eV": {"PBEsol": 3.97, "r²SCAN+rVV10": 3.91, "RPBE": 3.15}, "in_PBEsol": {"each_atom's_nearest_in_the_slab_ang": ["O 1.84, O 1.84"], "heights_over_the_clean_slab's_highest_atom_but_H_ang": [1.19], "largest_move_of_a_slab_atom_but_H_ang": 0.2, "bader_charge_e": 1.1, "atoms'_Hirshfeld_moments_muB": [-4.3], "moment_of_the_cell_muB": 1.2, "work_function_eV": 4.57}}, "free_atom's_unpaired_electrons": {"PBEsol": 5.0, "r²SCAN+rVV10": 5.0, "RPBE": 5.0}, "clean_slab_in_PBEsol": {"work_function_eV": 5.39}, "notes_on_the_results": {"doubts": ["The clean slab is magnetic in PBEsol, r²SCAN+rVV10 and RPBE, which may be an artefact, and the energies there include whatever of that magnetism the metal quenches."]}, "run_times": ["relaxations with a learned potential, and not DFT, 5 runs (109 to 110 atoms): 1 to 17 s each on one shared H100.", "search for a cluster's structures on the learned potential PET-MAD-S v1.6.0, 2 runs (109 to 110 atoms): 333 to 697 s each on 8 vCPUs (Intel Xeon).", "search for a cluster's structures on the learned potential PET-OMat-S v1.0.0, 2 runs (109 to 110 atoms): 193 to 350 s each on 8 vCPUs (AMD EPYC, Intel Xeon).", "PBEsol points of a first look at a cluster, in the DFT code, 5 runs (109 to 110 atoms): 15 to 41 s each on one H100.", "PBEsol points of a first look at a cluster (first steps chosen on PET-MAD-S v1.6.0, corrected to them), in the DFT code, 8 runs (109 to 110 atoms): 29 to 41 s each on one H100.", "PBEsol points of a first look at a cluster (first steps chosen on PET-OMat-S v1.0.0, corrected to them), in the DFT code, 5 runs (109 to 110 atoms): 23 to 36 s each on one H100.", "PBEsol points that relax a cluster (first steps chosen on PET-MAD-S v1.6.0, corrected to them), in the DFT code, 3 runs (109 to 110 atoms): 30 to 49 s each on one H100.", "PBEsol points that relax a cluster (first steps chosen on PET-OMat-S v1.0.0, corrected to them), in the DFT code, 2 runs (110 atoms): 34 to 58 s each on one H100.", "PBEsol points that relax a cluster, in the DFT code, 3 runs (109 to 110 atoms): 21 to 27 s each on one H100.", "PBEsol points that relax a cluster, with the search for lower states (first steps chosen on PET-OMat-S v1.0.0, corrected to them), in the DFT code (110 atoms): 52 s on one H100.", "PBEsol points that relax a cluster, with the search for lower states (first steps chosen on PET-MAD-S v1.6.0, corrected to them), in the DFT code, 2 runs (109 to 110 atoms): 48 to 50 s each on one H100.", "r²SCAN+rVV10 points that relax a cluster, with the search for lower states (first steps chosen on PET-OMat-S v1.0.0, corrected to them), in the DFT code (110 atoms): 111 s on one H100.", "RPBE points that relax a cluster, with the search for lower states (first steps chosen on PET-OMat-S v1.0.0, corrected to them), in the DFT code (110 atoms): 74 s on one H100.", "PBEsol single points of a cluster lifted off its slab, with the search for lower states, in the DFT code (2 atoms): 10 s on one H100.", "r²SCAN+rVV10 relaxation of a clean slab (108 atoms): 725 s on 16 vCPUs (AMD EPYC).", "PBEsol relaxation of a clean slab, 2 runs (108 atoms): 105 to 591 s each on 16 vCPUs (AMD EPYC).", "test of whether clusters break a slab's bonds, on the learned potential PET-MAD-S v1.6.0 (112 atoms): 248 s on 4 vCPUs (Intel Xeon).", "test of whether clusters break a slab's bonds, on the learned potential PET-OMat-S v1.0.0 (112 atoms): 125 s on 4 vCPUs (Intel Xeon).", "drawing of a cluster's random starts, 14 runs (109 to 114 atoms): 2 to 4 s each on 4 vCPUs (AMD EPYC, Intel Xeon).", "PBEsol points that relax a cluster, with the search for lower states, in the DFT code (109 atoms): 43 s on one H100.", "r²SCAN+rVV10 points that relax a cluster, with the search for lower states (first steps chosen on PET-MAD-S v1.6.0, corrected to them), in the DFT code (109 atoms): 81 s on one H100.", "RPBE relaxation of a clean slab, 2 runs (108 atoms): 111 to 871 s each on 16 vCPUs (AMD EPYC, Intel Xeon).", "RPBE points that relax a cluster, with the search for lower states (first steps chosen on PET-MAD-S v1.6.0, corrected to them), in the DFT code (109 atoms): 51 s on one H100.", "PBEsol single point of a clean slab, with the search for lower states, in the DFT code (108 atoms): 368 s on 16 vCPUs (AMD EPYC).", "PBEsol states of a free atom in the DFT code (1 atoms): 24 s on 8 vCPUs (Intel Xeon).", "r²SCAN+rVV10 single point of a clean slab, with the search for lower states, in the DFT code (108 atoms): 645 s on 16 vCPUs (AMD EPYC).", "r²SCAN+rVV10 states of a free atom in the DFT code (1 atoms): 38 s on 8 vCPUs (AMD EPYC).", "RPBE single point of a clean slab, with the search for lower states, in the DFT code (108 atoms): 355 s on 16 vCPUs (AMD EPYC).", "RPBE states of a free atom in the DFT code (1 atoms): 37 s on 8 vCPUs (Intel Xeon)."]}